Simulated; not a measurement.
{"material": "F-43m GaAs(110) on I-42d CuInS₂(110)", "family": "junctions of semiconductors and insulators", "design": {"substrate": "CuInS2", "film": "GaAs", "fit": 1}, "method": "One abrupt interface between two stoichiometric slabs in vacuum, at 0 K, with the film strained to the substrate. Indices are on the axes of each space group's standard setting. Each crystal was relaxed beforehand in r²SCAN+rVV10 in VASP. The learned potential PET-MAD ranked its faces and endings, and with D3 chose the arrangement, and but for magnetic metals and some other magnets set the film's thinning and inner displacements and each slab's far face, which DFT holds as they are. r²SCAN+rVV10 in our DFT code (PAW, 480 eV, dipole correction) relaxed up to 6 Å on each side of the interface, and the same atoms of each slab alone, for up to three pairs of endings. The values are those of the pair with the highest work of separation less the cost of its two cuts, which is the potential's less what the bare slabs gain in DFT. Band edges are those of the unstrained bulk crystals in HSE06, plus any spin–orbit shift from r²SCAN in VASP, lined up by the atoms' potentials in each slab's middle, and followed to the interface along any field there.", "check_against_measurements": {"summary": "The valence offsets were compared with published measurements on 103 pairs, whatever face was measured, and the conduction offsets on 40, many of them derived from measured gaps. They were 0.91 and 0.93 eV off (root mean square). Half of the valence offsets were within 0.38 eV, but 19 missed by over 1 eV, and the worst by 3.9 eV. Sorted afterwards, those with a face that is said to be made neutral by a partly filled plane, or with a warning of a field, did no better than predicting no change, and those with a gap of over 6 eV were about 1.2 eV off. The work and the dipole are unchecked. About a fifth of the library was added after this comparison: most of its magnets, ordered alloys and semimetals, every crystal of over 24 atoms, and those with Pr, Nd or a noble gas.", "properties": {"valence offset": {"bar": "missed, with a mean error in a change of 0.92 eV, against a bar of 0.35 and 1.76 for predicting no change", "least_change_taken_as_resolved": "0.95 eV"}, "conduction offset": {"bar": "missed, with a mean error in a change of 0.70 eV, against a bar of 0.35 and 1.42 for predicting no change", "least_change_taken_as_resolved": "0.95 eV"}}}, "known_limit": "Our DFT code often warns that a k-mesh, which is shifted off Γ, lacks the crystal's symmetry. For 107 bulk crystals with that warning, the HSE06 gaps were within 0.1 eV of VASP's. Its effect on the slabs is untested.", "warnings": ["Nothing tests how far the two crystals would react in time, or whether this interface could be grown. Other faces, endings or oxygen contents can give very different values."], "substrate": {"formula": "CuInS2", "space_group": "I-42d", "lattice_lengths_A": [5.497, 5.497, 11.102], "face": "(110)", "cells_in_the_ending": 1, "outer_planes_before_relaxing": "CuInS₂, CuInS₂ at 2.1 Å", "on_the_relaxed_bare_face": "each element's outermost atom lies at a depth of 0.0 Å for S, 0.7 Å for In and 0.8 Å for Cu", "hse06_gap_eV": 1.19, "r2scan_rvv10_gap_without_spin_orbit_coupling_eV": 0.36, "spin_orbit_coupling_included": true, "bare_ionisation_energy_eV": 5.83, "bare_electron_affinity_eV": 4.65}, "film": {"formula": "GaAs", "space_group": "F-43m", "lattice_lengths_A": [5.65, 5.65, 5.65], "face": "(110)", "cells_in_the_ending": 1, "outer_planes_before_relaxing": "GaAs, GaAs at 2.0 Å", "on_the_relaxed_bare_face": "each element's outermost atom lies at a depth of 0.0 Å for As and 0.7 Å for Ga", "note": "The lattice lengths are the unstrained crystal's, and the bare levels the strained film's.", "hse06_gap_eV": 1.31, "r2scan_rvv10_gap_without_spin_orbit_coupling_eV": 1.02, "spin_orbit_coupling_included": true, "bare_ionisation_energy_eV": 5.12, "bare_electron_affinity_eV": 3.81}, "fit": "2 cells of GaAs(110) on 1 of CuInS₂(110), with [1-1-2] along [1-11], in 43.2 Å² and 96 atoms; the film is strained by −1.7% and −2.7% in the plane and +1.3% along its normal", "values": {"valence_offset_eV": 0.59, "conduction_offset_eV": 0.71, "work_of_separation_J_per_m2": 1.46, "shortest_distance_across_A": 2.34, "interface_dipole_eV": -0.12, "alignment": "staggered (type II), with the lower conduction edge in CuInS₂ and the higher valence edge in GaAs"}, "standard_errors": {}, "definitions": {"valence_offset_eV": "The film's valence edge less the substrate's.", "conduction_offset_eV": "The film's conduction edge less the substrate's.", "work_of_separation_J_per_m2": "The energy to part the interface into two relaxed slabs, with the film still strained.", "shortest_distance_across_A": "The shortest distance between an atom of the substrate and one of the film.", "interface_dipole_eV": "How far joining raises the film's levels against the substrate's, from where a common vacuum level puts them."}, "search": ["the learned potential PET-MAD, with D3's dispersion, relaxed 32 placings, and has a work of separation of 1.40 J/m² for this one", "CuInS₂ ends, before relaxing and in one cell of its face, in CuInS₂, CuInS₂ at 2.1 Å", "GaAs ends, before relaxing and in one cell of its face, in GaAs, GaAs at 2.0 Å"], "other_endings": [], "bonding": "shortest distance across 2.34 Å (Ga–S, the film's atom first); contacts within 1.17 times their covalent radii and 0.7 Å of both atoms' shortest: Ga–S 4.6 per nm² at 2.34–2.39 Å, As–Cu 2.3 per nm² at 2.36 Å, As–In 2.3 per nm² at 2.57 Å", "structure": {"cell_A": [[6.777, 0.0, 0.0], [-2.318, 6.368, 0.0], [0.0, 0.0, 60.48]], "symbols": "S Cu In S S Cu In S S Cu In S S Cu In S S Cu In S S Cu In S S Cu In S S Cu In S S Cu In S S Cu In S S Cu In S S Cu In S Ga As Ga As Ga As Ga As Ga As Ga As Ga As Ga As Ga As Ga As Ga As Ga As Ga As Ga As Ga As Ga As Ga As Ga As Ga As Ga As Ga As Ga As Ga As Ga As", "substrate_atoms": 48, "positions_from_the_learned_potential_A": [[5.7, 0.84, 7.34], [-0.85, 2.98, 8.01], [1.35, 6.0, 7.95], [1.05, 3.77, 7.21], [4.34, 3.92, 9.28], [2.06, 3.31, 9.2], [0.07, 0.03, 9.36], [2.33, 0.98, 9.5], [1.14, 4.06, 11.19], [1.09, 6.37, 11.3], [5.59, 3.18, 11.3], [5.59, 0.7, 11.42], [2.19, 0.7, 13.13], [0.0, 0.0, 13.25], [2.23, 3.18, 13.25], [4.55, 4.07, 13.36], [5.7, 0.89, 15.08], [-1.16, 3.18, 15.19], [3.39, -0.0, 15.19], [1.03, 3.89, 15.3], [4.42, 3.89, 17.02], [2.23, 3.18, 17.13], [0.0, 0.0, 17.13], [2.32, 0.89, 17.25], [1.16, 4.07, 18.96], [3.39, -0.0, 19.08], [-1.16, 3.18, 19.08], [5.58, 0.7, 19.19], [2.19, 0.7, 20.91], [0.0, 0.0, 21.02], [2.23, 3.18, 21.02], [4.55, 4.07, 21.13], [5.7, 0.89, 22.85], [-1.16, 3.18, 22.96], [3.39, -0.0, 22.96], [1.03, 3.89, 23.08], [4.41, 3.88, 24.79], [2.23, 3.16, 24.89], [-2.3, 6.37, 24.89], [2.33, 0.87, 25.03], [1.16, 4.07, 26.71], [1.06, 6.36, 26.9], [-1.14, 3.16, 26.82], [5.57, 0.69, 26.93], [2.23, 0.74, 28.73], [0.04, 0.1, 28.77], [2.11, 3.21, 28.85], [4.48, 4.14, 28.83], [2.34, 3.14, 52.57], [4.45, 4.04, 53.27], [5.38, 3.4, 51.07], [0.89, 4.17, 50.95], [2.02, 3.38, 48.93], [4.3, 4.15, 48.98], [5.39, 3.38, 46.93], [0.89, 4.16, 46.93], [2.0, 3.38, 44.91], [4.28, 4.16, 44.91], [5.39, 3.38, 42.89], [0.89, 4.16, 42.89], [2.0, 3.38, 40.87], [4.28, 4.16, 40.87], [5.39, 3.38, 38.84], [0.89, 4.16, 38.84], [2.0, 3.38, 36.82], [4.28, 4.16, 36.82], [5.39, 3.38, 34.8], [0.88, 4.17, 34.83], [2.02, 3.37, 32.85], [4.28, 4.18, 32.78], [5.42, 3.25, 30.85], [0.87, 4.19, 30.87], [-2.2, 6.33, 52.57], [2.22, 0.86, 53.27], [3.15, 0.21, 51.07], [5.44, 0.98, 50.95], [6.56, 0.19, 48.93], [2.07, 0.96, 48.98], [3.16, 0.2, 46.93], [5.44, 0.98, 46.93], [6.55, 0.2, 44.91], [2.05, 0.98, 44.91], [3.16, 0.2, 42.89], [5.44, 0.98, 42.89], [6.55, 0.2, 40.87], [2.05, 0.98, 40.87], [3.16, 0.2, 38.84], [5.44, 0.98, 38.84], [6.55, 0.2, 36.82], [2.05, 0.98, 36.82], [3.16, 0.21, 34.79], [5.44, 0.98, 34.8], [6.52, 0.23, 32.74], [2.05, 0.97, 32.76], [3.26, 0.23, 30.77], [5.56, 0.88, 30.62]], "relaxed_positions_A": [[5.7, 0.84, 7.34], [-0.85, 2.98, 8.01], [1.35, 6.0, 7.95], [1.05, 3.77, 7.21], [4.34, 3.92, 9.28], [2.06, 3.31, 9.2], [0.07, 0.03, 9.36], [2.33, 0.98, 9.5], [1.14, 4.06, 11.19], [1.09, 6.37, 11.3], [5.59, 3.18, 11.3], [5.59, 0.7, 11.42], [2.19, 0.7, 13.13], [0.0, 0.0, 13.25], [2.23, 3.18, 13.25], [4.55, 4.07, 13.36], [5.7, 0.89, 15.08], [-1.16, 3.18, 15.19], [3.39, 0.0, 15.19], [1.03, 3.89, 15.3], [4.42, 3.89, 17.02], [2.23, 3.18, 17.13], [0.0, 0.0, 17.13], [2.32, 0.89, 17.25], [1.16, 4.07, 18.96], [3.39, 0.0, 19.08], [-1.16, 3.18, 19.08], [5.58, 0.7, 19.19], [2.19, 0.7, 20.91], [0.0, 0.0, 21.02], [2.23, 3.18, 21.02], [4.55, 4.07, 21.13], [5.7, 0.89, 22.85], [-1.16, 3.18, 22.96], [3.39, 0.0, 22.96], [1.03, 3.89, 23.08], [4.41, 3.88, 24.8], [2.23, 3.17, 24.9], [-2.31, 6.37, 24.89], [2.33, 0.88, 25.03], [1.16, 4.08, 26.71], [1.06, 6.38, 26.9], [-1.14, 3.16, 26.83], [5.58, 0.7, 26.94], [2.22, 0.73, 28.74], [0.02, 0.09, 28.8], [2.12, 3.2, 28.83], [4.47, 4.14, 28.84], [2.34, 3.14, 52.58], [4.45, 4.04, 53.28], [5.38, 3.39, 51.08], [0.89, 4.16, 50.96], [2.02, 3.37, 48.95], [4.3, 4.14, 48.99], [5.39, 3.38, 46.95], [0.89, 4.16, 46.95], [2.01, 3.38, 44.92], [4.28, 4.16, 44.92], [5.39, 3.38, 42.9], [0.89, 4.16, 42.9], [2.01, 3.38, 40.88], [4.28, 4.16, 40.88], [5.39, 3.38, 38.85], [0.89, 4.16, 38.85], [2.01, 3.38, 36.83], [4.28, 4.16, 36.83], [5.39, 3.38, 34.81], [0.89, 4.16, 34.83], [2.02, 3.36, 32.85], [4.28, 4.17, 32.79], [5.43, 3.26, 30.85], [0.88, 4.18, 30.86], [-2.2, 6.32, 52.58], [2.22, 0.85, 53.28], [3.15, 0.21, 51.08], [5.44, 0.98, 50.96], [6.57, 0.19, 48.95], [2.07, 0.96, 48.99], [3.16, 0.19, 46.95], [5.44, 0.97, 46.95], [6.55, 0.19, 44.92], [2.05, 0.97, 44.92], [3.16, 0.19, 42.9], [5.44, 0.97, 42.9], [6.55, 0.19, 40.88], [2.05, 0.97, 40.88], [3.16, 0.19, 38.85], [5.44, 0.97, 38.85], [6.55, 0.19, 36.83], [2.05, 0.97, 36.83], [3.16, 0.21, 34.8], [5.45, 0.97, 34.81], [6.52, 0.23, 32.75], [2.05, 0.96, 32.77], [3.25, 0.23, 30.77], [5.55, 0.89, 30.64]], "largest_force_eV_per_A": 0.013}, "run_times": ["structure search with the learned potential PET-MAD and D3 (96 atoms): 151 s on 16 vCPUs (AMD EPYC).", "r²SCAN+rVV10 potentials and edges of a bulk crystal in our DFT code, 2 runs (2 to 8 atoms): 5 to 9 s each on 16 vCPUs (AMD EPYC, Intel Xeon).", "HSE06 band edges of a bulk crystal in our DFT code, 2 runs (2 to 8 atoms): 9 to 11 s each on 16 vCPUs (AMD EPYC, Intel Xeon).", "r²SCAN+rVV10 relaxation of a slab in our DFT code, 3 runs (48 to 96 atoms): 63 to 338 s each on 16 vCPUs (AMD EPYC).", "r²SCAN+rVV10 single point of a slab in our DFT code, 3 runs (48 to 96 atoms): 40 to 155 s each on 16 vCPUs (AMD EPYC)."]}